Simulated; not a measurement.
{"formula": "Co2Nb9S6", "space_group": "P-62m", "property": "magnetic ground state among collinear orders", "method": {"name": "r²SCAN", "program": "dft", "known_error": "On metals of V to Ni other than oxides and halides in our tests, it told rightly whether a magnet has a net moment or is an antiferromagnet in 82 of 96, made strong magnets' net moments 14% too large on average, and gave moments to 13 of 22 that have no magnetic order. Its competing phases and elements may have used any of our builds. Put on one zero, their energies agreed within 0.13 meV per atom in nine of ten, but about one magnetic run in fifty ended in another state."}, "notes": ["The moments are spins alone, and a site's is that within a sphere whose radius is about 0.4 of its atom's shortest bond.", "A label such as Nb1 counts that element's sites, in the structure's order.", "Plain r²SCAN's moments in the antiferromagnetic metals that we tested were about right where the measured ones are large, but 1 to 2 μB too high where those are about 2 μB or less. Plain r²SCAN also gives moments, small or large, to many metals that have no magnetic order."], "caution": "Some of these results are doubtful; see the notes after them.", "structure": {"cell": {"a": 10.307, "c": 3.368}, "sites": [["Co", "2c", "1/3", "2/3", 0], ["Nb", "3f", 0.4548, 0, 0], ["Nb", "6k", 0.199, 0.7375, 0.5], ["S", "3f", 0.6992, 0, 0], ["S", "3g", 0.2754, 0, 0.5]], "relaxed_in": "r²SCAN", "starting_structure": "a guess, made by putting other elements into another crystal's structure, and relaxing or resizing it with learned potentials"}, "values": {"magnetic_order": "antiferromagnetic", "kind_of_order_is_decided_in_this_method": true, "net_moment_μB_per_formula_unit": 0.0, "site_moments_μB": {"Co": [1.19, -1.19], "Nb1": [0.16, -0.16, 0.0]}, "list_of_orders": [{"order": "the ground state's order (spins opposed in all of the Co–Co pairs at 3.36 Å and 2/3 at 5.95 Å)", "energy_meV_per_magnetic_atom": -93}, {"order": "spins opposed in all of the Co–Co pairs at 3.36 Å and 1/3 at 5.95 Å", "energy_meV_per_magnetic_atom": -89}, {"order": "spins opposed in all of the Co–Co pairs at 3.36 Å and all at 5.95 Å", "energy_meV_per_magnetic_atom": -82}, {"order": "spins opposed in all of the Co–Co pairs at 3.36 Å and none at 5.95 Å", "energy_meV_per_magnetic_atom": -77}, {"order": "parallel spins (0.5 μB on Co)", "energy_meV_per_magnetic_atom": 0}]}, "ground_state": {"method": "r²SCAN", "program": "dft", "energy_above_hull_meV_per_atom": 0}, "notes_on_the_results": {"notes": ["By their coarse meshes of k-points, the list's energies can be several meV off.", "Spins are opposed in all of the Co–Co pairs at 3.37 Å. The spins form (101) layers 1.1 to 2.1 Å apart, two up and two down.", "This is the lowest state found from 16 collinear starts. The list's distances and energies, per Co, are from rougher runs with fewer k-points, on the structure relaxed from parallel spins. With the two compared states relaxed and with the full k-points, this state lies 103 meV per Co below parallel spins. The list leaves out further states, from −16.9 up.", "In its magnetic order, a distortion shifts atoms by up to 0.02 Å, which is averaged out in the structure that is given."]}}